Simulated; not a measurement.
{"formula": "CePSe", "space_group": "C2/m", "property": "magnetic ground state among collinear orders", "method": {"name": "r²SCAN", "program": "dft", "known_error": "On compounds of Ce, Yb and the actinides in our tests, it told rightly whether a magnet has a net moment or is an antiferromagnet in 29 of 41, and gave moments to 30 of 43 that have no magnetic order. Its competing phases and elements may have used any of our builds. Put on one zero, their energies agreed within 0.13 meV per atom in nine of ten, but about one magnetic run in fifty ended in another state."}, "notes": ["The moments are spins alone, and a site's is that within a sphere whose radius is about 0.4 of its atom's shortest bond.", "A label such as Ce1 counts that element's sites, in the structure's order.", "The polarisation is averaged over about 0.1 eV.", "r²SCAN leaves the 4f electron of trivalent Ce at the Fermi level, which can make an insulator a metal. A partly filled 4f shell has several states in r²SCAN, and a calculation can end in one that is up to 0.1 eV per atom above the lowest.", "r²SCAN can give a metal moments that are too large, or that the real one lacks, and can choose the wrong order.", "The moment on Ce is the spin alone, without the orbital moment, which opposes the spin and is usually larger."], "caution": "Some of these results are doubtful; see the notes after them.", "structure": {"cell": {"a": 18.346, "b": 5.702, "c": 5.795, "beta": 107.45}, "sites": [["Ce", "4i", 0.1061, 0, 0.345], ["Ce", "4i", 0.3802, 0, 0.1397], ["P", "8j", 0.247, 0.1992, 0.6836], ["Se", "4i", 0.0705, 0, 0.8157], ["Se", "4i", 0.4389, 0, 0.6917]], "relaxed_in": "r²SCAN", "starting_structure": "a guess, made by putting other elements into another crystal's structure, and relaxing or resizing it with learned potentials"}, "values": {"magnetic_order": "ferromagnetic", "kind_of_order_is_decided_in_this_method": false, "net_moment_μB_per_formula_unit": 1.0, "magnetisation_T": 0.16, "site_moments_μB": {"Ce1": 0.94, "Ce2": 0.98}, "list_of_orders_from_another_structure_or_filling": [{"order": "spins opposed in none of the Ce1–Ce2 pairs at 4.06 Å, all of the Ce1–Ce1 pairs at 4.73 Å, all of the Ce1–Ce2 pairs at 4.91 Å, none of the Ce1–Ce1 pairs at 5.71 Å, none of the Ce2–Ce2 pairs at 5.71 Å and none of the Ce1–Ce1 pairs at 5.74 Å", "energy_meV_per_magnetic_atom": -4.3}, {"order": "spins opposed in half of the Ce1–Ce2 pairs at 4.06 Å, half of the Ce1–Ce1 pairs at 4.73 Å, half of the Ce1–Ce2 pairs at 4.91 Å, all of the Ce1–Ce1 pairs at 5.71 Å, all of the Ce2–Ce2 pairs at 5.71 Å and all of the Ce1–Ce1 pairs at 5.74 Å", "energy_meV_per_magnetic_atom": -2.6}, {"order": "spins opposed in half of the Ce1–Ce2 pairs at 4.06 Å, half of the Ce1–Ce1 pairs at 4.73 Å, none of the Ce1–Ce2 pairs at 4.91 Å, none of the Ce1–Ce1 pairs at 5.71 Å, none of the Ce2–Ce2 pairs at 5.71 Å and all of the Ce1–Ce1 pairs at 5.74 Å", "energy_meV_per_magnetic_atom": -2.5}, {"order": "parallel spins", "energy_meV_per_magnetic_atom": 0}]}, "ground_state": {"method": "r²SCAN", "program": "dft", "energy_above_hull_meV_per_atom": 0}, "notes_on_the_results": {"notes": ["By their coarse meshes of k-points, the list's energies can be several meV off.", "The runs in the list of orders had another structure, spin state or filling of the orbitals than the ground state, so their energies don't measure the coupling of its spins.", "The crystal's relaxation began in space group Imma with 12 atoms in the primitive cell, and didn't keep that symmetry.", "Learned potentials relaxed some other structures of this formula and put them higher, and DFT didn't calculate them, so one may still be lower.", "The magnetic order is undecided, since the lowest states are too close to rank with confidence. One of them has opposed spins and no net moment, and the values are for another. The pairs that Se bridges at over 140° are Ce–Se–Ce at 5.70 Å (146 to 149°) and 5.80 Å (141 to 156°).", "This is the lowest state found from 21 collinear starts. The list's distances and energies, per Ce, are from rougher runs with fewer k-points, on the structure to which parallel spins first relaxed. With the two compared states relaxed and with the full k-points, the best other state (spins opposed in half of the Ce1–Ce2 pairs at 4.06 Å, half of Ce1–Ce1 at 4.73 Å, half of Ce1–Ce2 at 4.91 Å, all of Ce1–Ce1 at 5.71 Å, all of Ce2–Ce2 at 5.71 Å and all of Ce1–Ce1 at 5.74 Å) lies 1.2 meV per Ce higher. The list leaves out further states, from −2.2 up.", "Parallel spins gain 89 meV per Ce by a distortion that changes the crystal's symmetry, to which an opposed order led, and the comparison allows for that. Much of that gain may come from another filling of the f orbitals, and not from the atoms' moves.", "The minority spin has a gap of 0.81 eV, with the Fermi level within 0.05 eV of its upper edge.", "The ground state's bands, in r²SCAN, touch or overlap only slightly, and that functional can close a real gap."]}}